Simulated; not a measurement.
{"series": "The ideal strength of C11b WSi2 in shear on (1 1 0) along [1 -1 1], by pressure", "what_changes": "the hydrostatic pressure", "about": "These values are gathered from the members' own records, and the series may have further members that aren't given here. A pair of members is compared in the methods that have both. The methods disagree on it if two put it in opposite orders, each by more than any stated margin, and it's otherwise too close to tell if one is within that margin. Signs are counted likewise. A percentage is null where the mean size is within the margin. Agreement between methods doesn't show that they're right.", "quantities": [{"quantity": "the peak stress, in GPa", "methods_and_checks": [{"for": ["-2 GPa", "4 GPa", "8 GPa"], "about": "The ideal strength is the first peak of the true stress against the engineering strain, along a path that keeps the cell's periodicity and the symmetry that the load leaves. It is an upper bound for a crystal with no defects, and real ones usually fail far below it. Each functional followed its own path in VASP 6.6.1 (a patched build). Values of this sort haven't been checked against measurements."}, {"for": ["0 GPa"], "about": "The ideal strength is the first peak of the true stress against the engineering strain, along a path that keeps the cell's periodicity and the symmetry that the load leaves. It is an upper bound for a crystal with no defects, and real ones usually fail far below it. Each functional followed its own path in VASP 6.6.1 (a patched build). On the cases calculated so far, the main method missed its check against published measurements, most of them taken from abstracts or at second hand: a crystal's lowest limit in shear differed from the stress at an indenter's first pop-in by 38% (1.9 GPa) at the median of 22 crystals, and was the higher in 12, and the order was right in 83% of the pairs whose measurements differ by over 30%."}], "members": [{"member": "-2 GPa", "r2SCAN": 29.9, "PBEsol": 27.8, "RPBE": 25.4}, {"member": "0 GPa", "r2SCAN": 30.7, "PBEsol": 28.6, "RPBE": 26.3}, {"member": "4 GPa", "r2SCAN": 32.3, "PBEsol": 30.1, "RPBE": 27.8}, {"member": "8 GPa", "r2SCAN": 33.7, "PBEsol": 31.5, "RPBE": 29.3}], "agreement": {"margin": 0.2, "all methods": {"on_each_member's_sign": {"agree": 4, "disagree": 0}, "on_each_pair's_order": {"agree": 6, "disagree": 0}}, "PBEsol against r2SCAN": {"on_each_member's_sign": {"agree": 4, "disagree": 0}, "on_each_pair's_order": {"agree": 6, "disagree": 0}, "mean_difference": -2.15, "mean_absolute_difference_as_percent_of_the_mean_size": 6.8, "mean_absolute_difference_in_changes_between_members_as_percent_of_their_mean_size": 3.1}, "RPBE against r2SCAN": {"on_each_member's_sign": {"agree": 4, "disagree": 0}, "on_each_pair's_order": {"agree": 6, "disagree": 0}, "mean_difference": -4.45, "mean_absolute_difference_as_percent_of_the_mean_size": 14.1, "mean_absolute_difference_in_changes_between_members_as_percent_of_their_mean_size": 3.1}}}, {"quantity": "the strain at the peak, in per cent", "methods_and_checks": [{"for": ["-2 GPa", "4 GPa", "8 GPa"], "about": "The ideal strength is the first peak of the true stress against the engineering strain, along a path that keeps the cell's periodicity and the symmetry that the load leaves. It is an upper bound for a crystal with no defects, and real ones usually fail far below it. Each functional followed its own path in VASP 6.6.1 (a patched build). Values of this sort haven't been checked against measurements."}, {"for": ["0 GPa"], "about": "The ideal strength is the first peak of the true stress against the engineering strain, along a path that keeps the cell's periodicity and the symmetry that the load leaves. It is an upper bound for a crystal with no defects, and real ones usually fail far below it. Each functional followed its own path in VASP 6.6.1 (a patched build). On the cases calculated so far, the main method missed its check against published measurements, most of them taken from abstracts or at second hand: a crystal's lowest limit in shear differed from the stress at an indenter's first pop-in by 38% (1.9 GPa) at the median of 22 crystals, and was the higher in 12, and the order was right in 83% of the pairs whose measurements differ by over 30%."}], "members": [{"member": "-2 GPa", "r2SCAN": 24.5, "PBEsol": 24.5, "RPBE": 24.5}, {"member": "0 GPa", "r2SCAN": 24.5, "PBEsol": 24.5, "RPBE": 24.5}, {"member": "4 GPa", "r2SCAN": 24.5, "PBEsol": 24.5, "RPBE": 24.5}, {"member": "8 GPa", "r2SCAN": 24.5, "PBEsol": 24.5, "RPBE": 24.5}], "agreement": {"margin": 2.0, "all methods": {"on_each_member's_sign": {"agree": 4, "disagree": 0}, "on_each_pair's_order": {"agree": 0, "disagree": 0, "too_close_to_tell": 6}}, "PBEsol against r2SCAN": {"on_each_member's_sign": {"agree": 4, "disagree": 0}, "on_each_pair's_order": {"agree": 0, "disagree": 0, "too_close_to_tell": 6}, "mean_difference": 0.0, "mean_absolute_difference_as_percent_of_the_mean_size": 0.0, "mean_absolute_difference_in_changes_between_members_as_percent_of_their_mean_size": null}, "RPBE against r2SCAN": {"on_each_member's_sign": {"agree": 4, "disagree": 0}, "on_each_pair's_order": {"agree": 0, "disagree": 0, "too_close_to_tell": 6}, "mean_difference": 0.0, "mean_absolute_difference_as_percent_of_the_mean_size": 0.0, "mean_absolute_difference_in_changes_between_members_as_percent_of_their_mean_size": null}}}]}